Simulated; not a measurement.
{"formula": "La2CoPtGe4", "space_group": "Amm2", "property": "magnetic ground state among collinear orders", "method": {"name": "r²SCAN", "program": "dft", "known_error": "On metals of V to Ni other than oxides and halides in our tests, it told rightly whether a magnet has a net moment or is an antiferromagnet in 82 of 96, made strong magnets' net moments 14% too large on average, and gave moments to 13 of 22 that have no magnetic order. Its competing phases and elements may have used any of our builds. Put on one zero, their energies agreed within 0.13 meV per atom in nine of ten, but about one magnetic run in fifty ended in another state."}, "notes": ["The moments are spins alone, and a site's is that within a sphere whose radius is about 0.4 of its atom's shortest bond.", "The values with spin–orbit coupling rest on a further run, with no atom moved and the spins started along c. All the others leave it out.", "Plain r²SCAN's moments in the antiferromagnetic metals that we tested were about right where the measured ones are large, but 1 to 2 μB too high where those are about 2 μB or less. Plain r²SCAN also gives moments, small or large, to many metals that have no magnetic order."], "caution": "Some of these results are doubtful; see the notes after them.", "structure": {"cell": {"a": 4.318, "b": 4.365, "c": 17.198}, "sites": [["La", "2a", 0, 0, 0], ["La", "2b", 0.5, 0, 0.2164], ["Co", "2a", 0, 0, 0.7885], ["Pt", "2b", 0.5, 0, 0.428], ["Ge", "2a", 0, 0, 0.352], ["Ge", "2a", 0, 0, 0.6527], ["Ge", "2b", 0.5, 0, 0.5711], ["Ge", "2b", 0.5, 0, 0.8521]], "relaxed_in": "r²SCAN", "starting_structure": "a guess, made by putting other elements into another crystal's structure, and relaxing or resizing it with learned potentials"}, "values": {"magnetic_order": "antiferromagnetic", "kind_of_order_is_decided_in_this_method": true, "net_moment_μB_per_formula_unit": 0.0, "site_moments_μB": {"Co": [1.0, -1.0]}, "with_spin_orbit": {"sizes_of_spin_moments_μB": {"Co": 1.02}}, "without_it_on_the_same_k_points": {"sizes_of_spin_moments_μB": {"Co": 1.03}}, "list_of_orders": [{"order": "the ground state's order (spins opposed in all of the Co–Co pairs at 4.32 Å and all at 4.37 Å)", "energy_meV_per_magnetic_atom": -10.4}, {"order": "no moments", "energy_meV_per_magnetic_atom": 0}]}, "ground_state": {"method": "r²SCAN", "program": "dft", "energy_above_hull_meV_per_atom": 0}, "notes_on_the_results": {"notes": ["By their coarse meshes of k-points, the list's energies can be several meV off.", "Spins are opposed in all of the Co–Co pairs at 4.32 Å and in all at 4.37 Å. The spins form alternating (111) layers, 3.0 Å apart. Only some starts reach its moments, and DFT often gives such a metal moments that the real one lacks, so this one's may not be real.", "This is the lowest state found from nine collinear starts. The list's distances and energies, per Co, are from rougher runs with fewer k-points, on the structure relaxed from parallel spins. With the two compared states relaxed and with the full k-points, this state lies 18.7 meV per Co below the state without moments."]}}